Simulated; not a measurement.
{"formula": "Sc10Ga3Ge3", "space_group": "P-62m", "property": "magnetic ordering temperature, exchange couplings and magnons", "method": {"name": "r²SCAN linear response, with a classical Monte Carlo", "program": "The DFT code and UppASD 6.0.2"}, "notes": ["The spins are turned slightly, with all the electrons free to relax, and the energy is mapped on E = −Σ J e·e over pairs of unit vectors, so a positive J favours parallel spins.", "The model leaves out anisotropy, which can hold a collinear order against a small gain.", "The Curie–Weiss temperature is much rougher than an ordering temperature, and can have the wrong sign where couplings compete.", "A coupling's neighbours are the number of such pairs that an atom of its first site has, on average.", "An element's sites are numbered as they come in the structure."], "caution": "Some of these results are doubtful; see the notes after them.", "structure": {"cell": {"a": 7.966, "c": 5.992}, "sites": [["Sc", "3f", 0.2419, 0, 0], ["Sc", "3g", 0.7582, 0, 0.5], ["Sc", "4h", "1/3", "2/3", 0.2465], ["Ga", "3f", 0.6034, 0, 0], ["Ge", "3g", 0.3956, 0, 0.5]], "relaxed_in": "r²SCAN", "starting_structure": "a guess, made by putting other elements into another crystal's structure, and relaxing or resizing it with learned potentials"}, "values": {"curie_temperature_K": null, "mean_field_temperature_K": null, "curie_weiss_temperature_K": 33, "model_keeps_the_order": false, "magnon_bandwidth_meV": null, "mean_spins_with_what_they_induce_μB": {"Sc2": 0.16}, "chief_couplings": [{"pair": "Sc2–Sc2", "distance_Å": 3.34, "neighbours": 2, "J_meV": 2.18}, {"pair": "Sc2–Sc2", "distance_Å": 5.99, "neighbours": 2, "J_meV": 0.64}, {"pair": "Sc2–Sc2", "distance_Å": 6.86, "neighbours": 4, "J_meV": 0.68}, {"pair": "Sc2–Sc2", "distance_Å": 7.97, "neighbours": 2, "J_meV": 0.1}, {"pair": "Sc2–Sc2", "distance_Å": 7.97, "neighbours": 4, "J_meV": 0.06}, {"pair": "Sc2–Sc2", "distance_Å": 9.97, "neighbours": 12, "J_meV": 0.03}]}, "ground_state": {"method": "r²SCAN", "program": "dft", "energy_above_hull_meV_per_atom": 0, "magnetic_order": "ferromagnetic", "kind_of_order_is_decided_in_this_method": false}, "notes_on_the_results": {"notes": ["No d or f shell in it has a moment of over 0.25 μB, so the model takes the atoms with the largest moments for its spins. Such moments needn't act as rigid spins, so its temperatures may be far off.", "In this calculation it is a metal.", "All of one atom's couplings add up to: Sc2 +8.60 meV. The model fades them out between 12 and 24 Å, and each sum is of the faded ones, though the chief couplings are given whole.", "Cooled in UppASD, the model ends in a spiral with a period of about 30 Å, 0.21 meV per spin below this order. That gain is 4.7% of the cooled state's energy. In that state the Sc2–Sc2 pairs at 7.97 Å that are parallel in this order have a mean cosine of +0.41, and the Sc2–Sc2 pairs at 9.97 Å that are parallel in this order have a mean cosine of +0.41.", "In a classical Monte Carlo (UppASD) the cooled state orders at 15 K, against 35 K in mean field. Since that state isn't the collinear order that was calculated, neither of its temperatures is given as a value. Moments this small change their size as they turn, which the model leaves out, so the temperatures may be wrong by a factor of two or more.", "The response is on a k-mesh of 441 points, with a smearing of 0.1 eV.", "A metal's distant couplings converge slowly. In our test on 142 metals of up to 16 atoms, by the force theorem, a k-mesh 1.5 times as fine, with the couplings faded out by 36 Å, changed the mean-field temperature by a median 1%. It changed those stiffnesses and magnon speeds that we would give as values by a median 3%, and one in ten by over 14%, and it reversed the order's stability against small turns in 9 of the metals.", "The remaining notes are on the crystal's structure and ground state.", "The magnetic order is undecided, since the lowest states are too close to rank with confidence. DFT often gives a metal weak moments that the real one lacks, so this one's may not be real."]}, "run_times": {"this_property": ["r²SCAN single point (16 atoms, 80 k-points, spin-polarised, light settings): 35 s on 4 vCPUs (AMD EPYC).", "r²SCAN single point with exchange couplings (16 atoms, 441 k-points, spin-polarised): 36 min on 16 vCPUs (Intel Xeon).", "UppASD, classical Heisenberg Monte Carlo temperature scan with the model's ground state (3 spins and 747 couplings per cell, supercells of some thousands of spins): 11 min on 2 vCPUs (AMD EPYC).", "Together these used 10 vCPU-hours."]}}